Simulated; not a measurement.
{"property": "how strain changes a point defect's energies", "host": "monoclinic ZrO2", "formula": "ZrO2", "defect": "Hg on a site of Zr", "symbol": "Hg_Zr", "method": "Plane-wave PAW DFT, in a supercell of 144 sites with one k-point away from Γ, Gaussian smearing of 0.01 eV and no symmetry, at 0 K and without vibrations, dispersion or spin–orbit coupling. Each charge starts from its own lowest site, structure and spin, which a search of many sites, rebonded shapes and random moves had found in r²SCAN and HSE06, without strain. HSE06 relaxed the atoms to 0.005 eV/Å without strain, and to 0.01 at each strain of the series. DD-r²SCAN and r²SCAN each moved the atoms again, without strain. Each method has its own lattice and elastic constants, and its cutoff's middle is 510 eV in HSE06, 570 eV in DD-r²SCAN and 570 eV in r²SCAN. DD-r²SCAN is a dielectric-dependent global hybrid on r²SCAN, whose 20.6% of exact exchange is the inverse of r²SCAN's optical permittivity. Each relaxed cell was searched for lower electronic states. A strained one starts from the unstrained structure and magnetic order, so another form may come lower under strain. Dipoles come from the stress less the perfect supercell's, averaged over the defect's own symmetry. Charged formation energies have Kumagai and Oba's correction, with r²SCAN's static permittivity and its slope in the strain. Their dipoles take the band edge's own slope, in place of the program's estimated offset.", "known_error": "Against measurements, and as a share of their mean size, HSE06 missed the volumes of 12 dopants in Si, Ge, GaAs and diamond by 20% on average, the pressure shifts of 16 levels in Si, Ge, GaAs and InP by 19%, and the traceless dipoles of 6 defects in Si and diamond by 26%, with every clear sign right. Most of those levels' shifts are largely the band's own. No other host was checked, and so no oxide or nitride.", "definitions": "Strain and stress are positive in tension. The conventional cell's a lies along x and its b in the plane of x and y, and tensors are listed as xx, yy, zz, yz, xz and xy. The elastic dipole is minus the formation energy's slope in the strain, with the atoms' chemical potentials fixed. The relaxation volume is that energy's slope in the pressure, where 1 Å³ is 6.24 meV/GPa. It's the crystal's change of volume at a fixed number of sites. An atom's listed neighbours are only its nearest, and may leave out bonds that are over about a tenth longer. A charged defect's values depend on where its electrons go, and have the Fermi level tied to the valence band's top unless they name the conduction band. Where a strain splits either edge, dipoles and slopes take its mean, while the series takes the highest valence state and the lowest conduction one. Under biaxial strain the crystal is a film on the named plane with a free face, and under uniaxial stress a bar along the named direction with free sides, both by linear elasticity. The values hold only for the printed form and its copies under the host's symmetry. Any form on an unlike site or along an unlike bond wasn't strained, though it can lie close in energy and have slopes of the other sign.", "notes": ["By the search it can also take the charge -4, 0, +1 and +2, at which it wasn't strained."], "host_crystal": {"space_group": "P2_1/c", "a_b_c_Å": {"HSE06": [5.15, 5.197, 5.323], "DD-r²SCAN": [5.135, 5.199, 5.305], "r²SCAN": [5.153, 5.225, 5.33]}, "β_in_HSE06_degrees": 99.6, "volume_per_atom_Å3": {"HSE06": 11.71, "DD-r²SCAN": 11.65, "r²SCAN": 11.8}, "bulk_modulus_GPa": {"HSE06": 203, "DD-r²SCAN": 185, "r²SCAN": 176}, "elastic_constants_in_HSE06_GPa": {"C11": 344, "C12": 177, "C13": 107, "C15": 45, "C22": 393, "C23": 170, "C25": -6, "C33": 293, "C35": 1, "C44": 87, "C46": -10, "C55": 92, "C66": 130}, "band_gap_eV": {"HSE06": 5.3, "DD-r²SCAN": 6.02, "r²SCAN": 4.15}, "gap_under_pressure_meV_per_GPa": {"HSE06": -3.6, "DD-r²SCAN": 1.9, "r²SCAN": 0.8}, "dipole_to_add_per_unit_charge_for_the_conduction_band_in_HSE06_eV": [0.1, 3.7, -3.5, 0.0, -2.1, 0.0]}, "states": [{"charge": -2, "net_spin_μB": 0, "structure_in_HSE06": {"point_group_within_0.1_Å": "1", "in_words": "One Hg has 7 O at 2.20 to 2.47 Å, and lies on a site of Zr, which in the perfect crystal has 7 neighbours at a mean 2.15 Å.", "nearest_atoms_Å": ["Hg 0.00 0.00 0.00", "O -1.87 1.08 -0.41", "O -1.16 -1.75 0.70", "O 0.80 1.52 1.48", "O -0.76 -0.76 -2.16", "O 1.27 1.60 -1.33", "O 1.76 -1.27 -1.15", "O 1.28 -1.22 1.73"]}, "Bader_charges_and_volumes_in_HSE06": "Hg +1.19 e and 15.9 Å³; the perfect host's O -1.36 e and 12.7 Å³; the perfect host's Zr +2.73 e and 9.8 Å³", "elastic_dipole_eV": {"HSE06": [18.0, 13.5, 6.3, 0.1, 1.2, 1.1], "DD-r²SCAN": [18.4, 12.9, 7.3, 0.1, 1.3, 1.2], "r²SCAN": [17.5, 12.4, 7.0, 0.1, 1.4, 1.1]}, "relaxation_volume_Å3": {"HSE06": 9.3, "DD-r²SCAN": 10.2, "r²SCAN": 10.2}, "relaxation_volume_with_the_Fermi_level_at_the_conduction_band_Å3": {"HSE06": 10.4, "DD-r²SCAN": 9.6, "r²SCAN": 10.0}, "slopes_of_the_formation_energy": {"meV_per_%_of_biaxial_strain": {"(0 0 1)": {"HSE06": -250, "DD-r²SCAN": -234, "r²SCAN": -225}}, "meV_per_%_of_strain_under_uniaxial_stress": {"[1 0 0]": {"HSE06": -112, "DD-r²SCAN": -118, "r²SCAN": -111}}}}], "agreement_of_the_methods": "Each of the defect's volumes and slopes has 3 methods. Of the 4 that aren't close to zero, they agree on every sign, and their range is a median 9% of the largest size.", "series_in_HSE06": {"hydrostatic_pressure": {"volume_change_%": [-1.5, 0.0, 1.5], "pressure_GPa": [2.91, 0.0, -3.05], "band_gap_eV": [5.294, 5.296, 5.311], "charge_-2": {"change_in_formation_energy_meV": [184, 0, -174], "mean_distance_from_Hg_to_its_6_nearest_O_Å": [2.322, 2.331, 2.343]}}, "biaxial_strain_on_(0 0 1)": {"strain_%": [-2.0, -1.0, 0.0, 1.0, 2.0], "stress_GPa": [-8.19, -4.09, 0.0, 3.97, 7.74], "volume_change_per_unit_strain": 1.05, "band_gap_eV": [5.553, 5.396, 5.296, 5.226, 5.17], "rise_of_the_valence_top_beyond_its_mean_slope_meV": [-42, -12, 0, -10, -36], "charge_-2": {"change_in_formation_energy_meV": [527, 264, 0, -240, -458], "mean_distance_from_Hg_to_its_6_nearest_O_Å": [2.302, 2.316, 2.331, 2.347, 2.364]}}, "uniaxial_stress_along_[1 0 0]": {"strain_%": [-1.0, 0.0, 1.0], "stress_GPa": [-2.3, 0.0, 2.43], "volume_change_per_unit_strain": 0.47, "band_gap_eV": [5.296, 5.296, 5.285], "charge_-2": {"change_in_formation_energy_meV": [109, 0, -117], "mean_distance_from_Hg_to_its_6_nearest_O_Å": [2.331, 2.331, 2.333]}}}, "run_times": ["HSE06 relaxation and search for lower states of the perfect supercell, in the DFT code (144 atoms): 37 s on one H200.", "HSE06 relaxation and search for lower states, in the DFT code (144 atoms): 33 s on one H100.", "HSE06 relaxations and searches for lower states under strain of the perfect supercell, in the DFT code, 2 runs (144 atoms): 54 to 107 s each on one H100.", "HSE06 relaxations and searches for lower states under strain of the perfect supercell, in the DFT code (144 atoms): 51 s on one H200.", "HSE06 relaxations and searches for lower states under strain, in the DFT code (144 atoms): 208 s on one H100.", "DD-r²SCAN relaxation and search for lower states of the perfect supercell, in the DFT code (144 atoms): 49 s on one H200.", "DD-r²SCAN relaxation and search for lower states, in the DFT code (144 atoms): 44 s on one H100.", "r²SCAN relaxation and search for lower states of the perfect supercell, in the DFT code (144 atoms): 147 s on 8 vCPUs (AMD EPYC).", "r²SCAN relaxation and search for lower states, in the DFT code (144 atoms): 407 s on 8 vCPUs (Intel Xeon)."]}